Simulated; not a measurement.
{"formula": "Y3Rh4Zn", "space_group": "R-3m", "property": "Bader charges", "method": {"name": "r²SCAN, with Bader's analysis of the density", "program": "our DFT code", "known_error": "In our tests on over 100 crystals, our DFT code's and VASP's mean charges of an element differed by 0.01 e in the median, and by about 0.3 e at most, in perchlorates, where our DFT code's match a calculation with all the electrons."}, "notes": ["Sites are numbered by element in the order of the structure's list, and are given only where an element's atoms differ by 0.05 e or more.", "A Bader charge is not an oxidation state: in a salt it's usually smaller, and in an alloy it also counts how the atoms share the space.", "Our own script averages the atoms' charges, and gives any maximum of the density on a bond between two like atoms of a non-metal or metalloid to those atoms.", "Electrons between the atoms, as in an electride, count as an atom's unless the density has a maximum there."], "values": {"mean_charges_e": {"Y": 1.61, "Rh": -1.25, "Zn": 0.15}, "charges_of_unlike_sites_e": {"Rh1": -1.14, "Rh2": -1.35}, "mean_basin_volumes_Å3": {"Y": 13.8, "Rh": 22.4, "Zn": 14.4}}, "structure": {"cell": {"a": 4.686, "c": 22.944}, "sites": [["Y", "3a", 0, 0, 0], ["Y", "6c", 0, 0, 0.2422], ["Rh", "6c", 0, 0, 0.1245], ["Rh", "6c", 0, 0, 0.3784], ["Zn", "3b", 0, 0, 0.5]], "relaxed_in": "r²SCAN", "starting_structure": "a guess, made by putting other elements into a known structure and scaling its cell"}, "ground_state": {"method": "r²SCAN", "program": "our DFT code", "energy_above_hull_meV_per_atom": 38, "magnetic_order": "none"}, "run_times": {"this_property": ["Our DFT code, r²SCAN single point with Bader charges (8 atoms, 784 k-points): 20 s on 4 vCPUs (AMD EPYC)."]}}